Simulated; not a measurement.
{"property": "how strain changes a point defect's energies", "host": "bixbyite In2O3", "formula": "In2O3", "defect": "Zn on a site of In paired with Zn on a site of In", "symbol": "Zn_In–Zn_In", "method": "Plane-wave PAW DFT, in a supercell of 160 sites with one k-point away from Γ, Gaussian smearing of 0.01 eV and no symmetry, at 0 K and without vibrations, dispersion or spin–orbit coupling. Each charge starts from its own lowest site, structure and spin, which a search of many sites, rebonded shapes and random moves had found in r²SCAN and HSE06, without strain and with an older build. HSE06 relaxed the atoms to 0.005 eV/Å without strain, and to 0.01 at each strain of the series. DD-r²SCAN and r²SCAN each moved the atoms again, without strain. Each method has its own lattice and elastic constants, and its cutoff's middle is 510 eV in HSE06, 570 eV in DD-r²SCAN and 570 eV in r²SCAN. DD-r²SCAN is a dielectric-dependent global hybrid on r²SCAN, whose 23.2% of exact exchange is the inverse of r²SCAN's optical permittivity. Each relaxed cell was searched for lower electronic states. A strained one starts from the unstrained structure and magnetic order, so another form may come lower under strain. Dipoles come from the stress less the perfect supercell's, averaged over the defect's own symmetry. Charged formation energies have Kumagai and Oba's correction, with r²SCAN's static permittivity and its slope in the strain. Their dipoles take the band edge's own slope, in place of the program's estimated offset.", "known_error": "Against measurements, and as a share of their mean size, HSE06 missed the volumes of 12 dopants in Si, Ge, GaAs and diamond by 20% on average, the pressure shifts of 16 levels in Si, Ge, GaAs and InP by 19%, and the traceless dipoles of 6 defects in Si and diamond by 26%, with every clear sign right. Most of those levels' shifts are largely the band's own. No other host was checked, and so no oxide or nitride.", "definitions": "Strain and stress are positive in tension. The conventional cell's a lies along x and its b in the plane of x and y, and tensors are listed as xx, yy, zz, yz, xz and xy. The elastic dipole is minus the formation energy's slope in the strain, with the atoms' chemical potentials fixed. The relaxation volume is that energy's slope in the pressure, where 1 Å³ is 6.24 meV/GPa. It's the crystal's change of volume at a fixed number of sites. An atom's listed neighbours are only its nearest, and may leave out bonds that are over about a tenth longer. A charged defect's values depend on where its electrons go, and have the Fermi level tied to the valence band's top unless they name the conduction band. Where a strain splits either edge, dipoles and slopes take its mean, while the series takes the highest valence state and the lowest conduction one. Under biaxial strain the crystal is a film on the named plane with a free face, and under uniaxial stress a bar along the named direction with free sides, both by linear elasticity. Slopes are for the printed orientation under each equivalent plane or direction. The series takes at each sign the one that lowers the energy most, as if the defect could turn. Each charge is oriented and turned by itself, so the difference of two charges' printed slopes needn't be a level's. The values hold only for the printed form and its copies under the host's symmetry. Any form on an unlike site or along an unlike bond wasn't strained, though it can lie close in energy and have slopes of the other sign.", "notes": ["At the charge -2: In the search this pair lay above its separated parts at every Fermi level, so it isn't bound, and would last only while they can't move.", "By the search it can also take the charge +1 and +2, at which it wasn't strained."], "host_crystal": {"space_group": "Ia-3", "a_b_c_Å": {"HSE06": [10.139, 10.139, 10.139], "DD-r²SCAN": [10.079, 10.079, 10.079], "r²SCAN": [10.157, 10.157, 10.157]}, "volume_per_atom_Å3": {"HSE06": 13.03, "DD-r²SCAN": 12.8, "r²SCAN": 13.1}, "bulk_modulus_GPa": {"HSE06": 171, "DD-r²SCAN": 186, "r²SCAN": 169}, "elastic_constants_in_HSE06_GPa": {"C11": 260, "C12": 127, "C44": 67}, "band_gap_eV": {"HSE06": 2.64, "DD-r²SCAN": 3.67, "r²SCAN": 1.67}, "gap_under_pressure_meV_per_GPa": {"HSE06": 37.1, "DD-r²SCAN": 35.6, "r²SCAN": 33.7}, "dipole_to_add_per_unit_charge_for_the_conduction_band_in_HSE06_eV": [6.3, 6.3, 6.3, 0.0, 0.0, 0.0]}, "states": [{"charge": 0, "net_spin_μB": 0, "structure_in_HSE06": {"point_group_within_0.1_Å": "1", "in_words": "One Zn has 5 O at 2.01 to 2.16 Å and 1 O at 2.34 Å, and lies 0.31 Å from a site of In, which in the perfect crystal has 6 neighbours at a mean 2.19 Å. One Zn has 5 O at 1.99 to 2.19 Å, and lies 0.18 Å from a site of In, which in the perfect crystal has 6 neighbours at a mean 2.19 Å. The host's other largest moves are O by 0.92 Å and O by 0.65 Å.", "nearest_atoms_Å": ["Zn -1.28 1.12 0.26", "Zn 1.28 -1.12 -0.26", "O 2.18 -2.58 0.74", "O -0.10 -0.28 1.09", "O -0.91 0.79 -1.73", "O 0.19 -2.37 -1.50", "O -2.52 2.56 1.08", "O 0.25 2.52 0.78", "O -2.92 -0.18 0.77", "O 2.39 -0.23 -1.91", "O 2.65 0.18 0.84", "O -2.01 1.77 -1.87"]}, "Bader_charges_and_volumes_in_HSE06": "Zn +1.38 e and 9.5 Å³; Zn +1.35 e and 10.5 Å³; the perfect host's In +1.97 e and 12.1 Å³; the perfect host's O -1.32 e and 13.6 Å³", "elastic_dipole_eV": {"HSE06": [-8.7, -8.6, -1.4, -1.5, 1.4, 2.7], "DD-r²SCAN": [-9.9, -9.8, -2.7, -1.4, 1.2, 2.9], "r²SCAN": [-9.7, -9.7, -2.9, -1.4, 1.2, 2.6]}, "relaxation_volume_Å3": {"HSE06": -5.8, "DD-r²SCAN": -6.4, "r²SCAN": -7.0}, "slopes_of_the_formation_energy": {"meV_per_%_of_biaxial_strain": {"(0 0 1)": {"HSE06": 158, "DD-r²SCAN": 169, "r²SCAN": 164}, "(0 1 0)": {"HSE06": 18, "DD-r²SCAN": 27, "r²SCAN": 29}, "(1 0 0)": {"HSE06": 15, "DD-r²SCAN": 26, "r²SCAN": 29}}, "meV_per_%_of_strain_under_uniaxial_stress": {"[1 1 0]": {"HSE06": 17, "DD-r²SCAN": 21, "r²SCAN": 22}, "[1 -1 0]": {"HSE06": 90, "DD-r²SCAN": 96, "r²SCAN": 90}, "[1 0 -1], [0 1 1]": {"HSE06": 25, "DD-r²SCAN": 26, "r²SCAN": 27}, "[1 0 1]": {"HSE06": -13, "DD-r²SCAN": -7, "r²SCAN": -6}, "[0 1 -1]": {"HSE06": -14, "DD-r²SCAN": -9, "r²SCAN": -8}}}}, {"charge": -2, "net_spin_μB": 0, "structure_in_HSE06": {"point_group_within_0.1_Å": "1", "in_words": "One Zn has 6 O at 2.09 to 2.31 Å, and lies on a site of In, which in the perfect crystal has 6 neighbours at a mean 2.19 Å. One Zn has 6 O at 2.04 to 2.31 Å, and lies on a site of In, which in the perfect crystal has 6 neighbours at a mean 2.19 Å.", "nearest_atoms_Å": ["Zn 1.37 -0.15 1.23", "Zn -1.37 0.15 -1.23", "O 0.08 -0.94 -0.29", "O 0.08 1.26 -2.22", "O 0.47 1.34 2.38", "O 2.39 1.34 0.18", "O -2.22 1.72 0.09", "O -2.22 -1.41 -2.60", "O 0.01 -1.41 2.49", "O -2.69 -1.05 0.18", "O 2.86 -1.41 0.07", "O -2.68 1.37 -2.69", "O 2.79 -0.97 2.86"]}, "Bader_charges_and_volumes_in_HSE06": "Zn +1.37 e and 10.0 Å³; Zn +1.37 e and 10.0 Å³", "elastic_dipole_eV": {"HSE06": [-5.2, -5.5, -5.4, 0.2, 0.6, -0.2], "DD-r²SCAN": [-6.2, -6.5, -6.3, 0.2, 0.7, -0.2], "r²SCAN": [-6.7, -7.0, -6.8, 0.3, 0.7, -0.2]}, "relaxation_volume_Å3": {"HSE06": -5.0, "DD-r²SCAN": -5.4, "r²SCAN": -6.5}, "relaxation_volume_with_the_Fermi_level_at_the_conduction_band_Å3": {"HSE06": -16.9, "DD-r²SCAN": -16.8, "r²SCAN": -17.3}, "slopes_of_the_formation_energy": {"meV_per_%_of_biaxial_strain": {"(0 0 1)": {"HSE06": 55, "DD-r²SCAN": 63, "r²SCAN": 69}, "(0 1 0)": {"HSE06": 52, "DD-r²SCAN": 59, "r²SCAN": 65}, "(1 0 0)": {"HSE06": 58, "DD-r²SCAN": 66, "r²SCAN": 71}}, "meV_per_%_of_strain_under_uniaxial_stress": {"[1 1 0], [0 1 -1]": {"HSE06": 21, "DD-r²SCAN": 25, "r²SCAN": 27}, "[1 -1 0]": {"HSE06": 16, "DD-r²SCAN": 19, "r²SCAN": 21}, "[1 0 -1]": {"HSE06": 26, "DD-r²SCAN": 30, "r²SCAN": 32}, "[1 0 1]": {"HSE06": 9, "DD-r²SCAN": 11, "r²SCAN": 12}, "[0 1 1]": {"HSE06": 17, "DD-r²SCAN": 19, "r²SCAN": 20}}}}], "levels": [{"transition": "(0/-2)", "notes": ["These charges' lowest forms are different centres, on unlike sites, along unlike axes or with their parts exchanged. So this level and its shifts hold only if the defect can move from one to the other."], "above_the_valence_band_eV": {"HSE06": 1.7, "DD-r²SCAN": 2.1, "r²SCAN": 0.91}, "growth_of_its_distance_from_the_valence_band_meV_per_GPa": {"HSE06": 3, "DD-r²SCAN": 3, "r²SCAN": 2}, "growth_of_its_distance_from_the_conduction_band_meV_per_GPa": {"HSE06": 35, "DD-r²SCAN": 33, "r²SCAN": 32}}], "agreement_of_the_methods": "Each of the defect's volumes and slopes has 3 methods. Of the 20 that aren't close to zero, they agree on every sign, and their range is a median 20% of the largest size. They agree on the order of the charges' volumes.", "series_in_HSE06": {"hydrostatic_pressure": {"volume_change_%": [-1.5, 0.0, 1.5], "pressure_GPa": [2.66, 0.0, -2.47], "band_gap_eV": [2.734, 2.637, 2.543], "charge_0": {"change_in_formation_energy_meV": [-102, 0, 85], "mean_distance_from_Zn_to_its_5_nearest_O_Å": [2.084, 2.096, 2.108]}, "charge_-2": {"change_in_formation_energy_meV": [-87, 0, 72], "mean_distance_from_Zn_to_its_6_nearest_O_Å": [2.178, 2.193, 2.209], "mean_distance_from_Zn_to_its_5_nearest_O_Å": [2.154, 2.171, 2.187]}, "(0/-2)_between_different_centres_above_the_valence_band_eV": [1.709, 1.702, 1.695]}, "biaxial_strain_on_(0 0 1)_unless_another_is_named": {"strain_%": [-2.0, -1.0, 0.0, 1.0, 2.0], "stress_GPa": [-5.54, -2.7, 0.0, 2.56, 4.99], "volume_change_per_unit_strain": 1.02, "band_gap_eV": [2.72, 2.685, 2.637, 2.558, 2.467], "rise_of_the_valence_top_beyond_its_mean_slope_meV": [38, 15, 0, 13, 33], "charge_0": {"plane": ["(0 0 1)", "(0 0 1)", null, "(1 0 0)", "(1 0 0)"], "change_in_formation_energy_meV": [-348, -166, 0, 6, -9], "mean_distance_from_Zn_to_its_5_nearest_O_Å": [2.08, 2.088, 2.096, 2.104, 2.112]}, "charge_-2": {"plane": ["(1 0 0)", "(1 0 0)", null, "(0 1 0)", "(0 1 0)"], "change_in_formation_energy_meV": [-211, -93, 0, 21, 15], "mean_distance_from_Zn_to_its_6_nearest_O_Å": [2.175, 2.184, 2.193, 2.204, 2.216], "mean_distance_from_Zn_to_its_5_nearest_O_Å": [2.153, 2.161, 2.171, 2.185, 2.2]}, "(0/-2)_between_different_centres_above_the_valence_band_eV": [1.77, 1.738, 1.702, 1.709, 1.714]}, "uniaxial_stress_along_[1 1 0]_unless_another_is_named": {"strain_%": [-1.0, 0.0, 1.0], "stress_GPa": [-1.81, 0.0, 1.74], "volume_change_per_unit_strain": 0.35, "band_gap_eV": [2.654, 2.637, 2.612], "rise_of_the_valence_top_beyond_its_mean_slope_meV": [5, 0, 3], "charge_0": {"direction": ["[1 -1 0]", null, "[0 1 -1]"], "change_in_formation_energy_meV": [-93, 0, -19], "mean_distance_from_Zn_to_its_5_nearest_O_Å": [2.095, 2.096, 2.096]}, "charge_-2": {"direction": ["[1 0 -1]", null, "[1 0 1]"], "change_in_formation_energy_meV": [-41, 0, -1], "mean_distance_from_Zn_to_its_6_nearest_O_Å": [2.188, 2.193, 2.195], "mean_distance_from_Zn_to_its_5_nearest_O_Å": [2.161, 2.171, 2.17]}, "(0/-2)_between_different_centres_above_the_valence_band_eV": [1.728, 1.702, 1.711]}}, "run_times": ["HSE06 relaxation and search for lower states of the perfect supercell, in the DFT code (160 atoms): 33 s on one H200.", "HSE06 relaxation and search for lower states, in the DFT code, 2 runs (160 atoms): 35 to 40 s each on one H100.", "HSE06 relaxations and searches for lower states under strain of the perfect supercell, in the DFT code (160 atoms): 53 s on one H100.", "HSE06 relaxations and searches for lower states under strain of the perfect supercell, in the DFT code, 7 runs (160 atoms): 51 to 116 s each on one H200.", "HSE06 relaxations and searches for lower states under strain, in the DFT code, 2 runs (160 atoms): 220 to 233 s each on one H100.", "DD-r²SCAN relaxation and search for lower states of the perfect supercell, in the DFT code (160 atoms): 50 s on one H100.", "DD-r²SCAN relaxation and search for lower states, in the DFT code, 2 runs (160 atoms): 49 to 56 s each on one H100.", "r²SCAN relaxation and search for lower states of the perfect supercell, in the DFT code (160 atoms): 91 s on 16 vCPUs (AMD EPYC).", "r²SCAN relaxation and search for lower states, in the DFT code, 2 runs (160 atoms): 196 to 264 s each on 16 vCPUs (AMD EPYC 9755)."]}